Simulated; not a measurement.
{"formula": "Pb2ZnSi2O7", "space_group": "P-42_1m", "property": "effective masses", "method": {"name": "r²SCAN without spin–orbit coupling or phonons, as the bare bands' conductivity masses, averaged over each edge's carriers at 300 K", "program": "The DFT code and BoltzTraP2 26.3.1"}, "notes": ["A carrier's mass is the harmonic mean over directions.", "The distance to the next band is the least at one k-point, among the states within 0.1 eV of the edge.", "Spin–orbit coupling on its heavy atoms can change the masses markedly.", "The remaining notes are on the crystal's structure and ground state.", "The gap in r²SCAN is typically 20 to 30% too narrow, by our tests.", "With spin–orbit coupling a gap in r²SCAN is usually too narrow, so it needn't be nearer the real one than the gap without."], "caution": "Some of these results are doubtful; see the notes after them.", "structure": {"cell": {"a": 8.028, "c": 5.291}, "sites": [["Pb", "4e", 0.1732, 0.6732, 0.4945], ["Zn", "2a", 0, 0, 0], ["Si", "4e", 0.3573, 0.8573, 0.0471], ["O", "2c", 0, 0.5, 0.8959], ["O", "4e", 0.337, 0.837, 0.7473], ["O", "8f", 0.0816, 0.1897, 0.8022]], "relaxed_in": "r²SCAN", "starting_structure": "a guess, made by putting other elements into another crystal's structure, and relaxing or resizing it with learned potentials"}, "values": {"electron_mass_mₑ": 0.39, "electron_masses_by_direction_mₑ": {"in the ab plane": 0.41, "along c": 0.36}, "electron_density_of_states_mass_mₑ": 0.39, "effective_density_of_conduction_states_at_300_K_per_cm3": 6.1e+18, "conduction_bottom_at": "Z", "distance_to_the_next_conduction_band_eV": 1.27, "hole_mass_mₑ": 3.8, "hole_masses_by_direction_mₑ": {"in the ab plane": 2.9, "along c": 9.0}, "hole_density_of_states_mass_mₑ": 3.7, "effective_density_of_valence_states_at_300_K_per_cm3": 1.8e+20, "valence_top_at": "Z", "distance_to_the_next_valence_band_eV": 0.12}, "ground_state": {"method": "r²SCAN", "program": "dft", "energy_above_hull_meV_per_atom": 1, "magnetic_order": "none"}, "notes_on_the_results": {"on_the_method": {"known_error": "We have no test on bands as narrow as its holes', whose masses depend strongly on the functional, and whose real carriers often hop as small polarons."}}, "run_times": {"this_property": ["r²SCAN single point with band energies, 5 runs (24 atoms, 24 k-points): from 14 s (bands at 103 k-points) to 61 s (bands at 320 k-points) on 16 vCPUs, summing to 3.3 min.", "r²SCAN single point with band energies (24 atoms, 24 k-points, bands at 21 k-points): 34 s on 4 vCPUs (Intel Xeon).", "BoltzTraP2, band interpolation and Boltzmann transport (24 atoms, 5 bands, 252 irreducible k-points): 6 s on 4 vCPUs (AMD EPYC).", "Together these used 55 vCPU-minutes."]}}